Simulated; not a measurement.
{"reaction": "NbCp(CO)3 + CH3OH → NbH(CH3O)Cp(CO)3", "what": "Oxidative addition in the gas: the metal inserts into the O–H bond of CH3OH.", "abbreviations": {"Cp": "cyclopentadienyl, C5H5"}, "about": "One reaction of two uncharged molecules in the gas. The first is a precursor for atomic layer or chemical vapour deposition, a fragment of one or the product of its earlier exchanges, and the other a co-reactant, etchant, by-product or radical that it may meet. Such reactions run where doses overlap, and are only analogues of those on a surface. The reaction was listed by rule, so the same pair may react faster in another way, and its molecules may never have been made. Each is taken as a monomer, though some, such as BH3 and many of Al's, dimerise. Formulas show which atoms are joined, and no multiple bonds.", "method": {"program": "PySCF 2.15.1, in Gaussian basis sets with density fitting. Elements beyond Kr have scalar-relativistic core potentials, and lighter ones no relativity.", "search": "The learned potential OrbMol-v2 searched each molecule's shapes, conformers and spins. It sought the path from random guesses with the bonds half made, and by drawing the free molecules together, and followed each saddle down on both sides. Isomers of one complex are taken to interconvert freely.", "structures": "The lowest few forms of each molecule and the lowest path's saddles were relaxed in ωB97X-D3(BJ), in def2-TZVP with def2-SVP on C and H. So were that path's intermediates, and the reactants' complex and the deepest one where the potential binds them by over 34 kJ/mol, in one whole spin. That functional also gave the harmonic vibrations (by finite differences), the dipoles, the Mayer bond orders and the Hirshfeld charges, whose free atoms are spherical, spin-restricted Hartree–Fock ones.", "energies": "Single points on those structures in def2-TZVPD, with no counterpoise correction. ωB97M-V is the main method, and each molecule has the spin that is lowest in it. Open shells are unrestricted, and so is a singlet saddle, pair's complex or molecule with a partly filled d shell, where ωB97X-D3(BJ) finds that lower. Those states were tested for stability only in that functional, from which the others start. The d⁰ molecules of Cr, Ru and Os were tested too, unless a doubt says otherwise, but are taken as open shells only where all four functionals prefer that by 8 kJ/mol or more, since exact exchange favours it. Other singlet molecules are restricted and untested. r²SCAN has no exact exchange, and usually puts barriers too low. Spin–orbit coupling is left out, but for the levels of free O, OH and halogen atoms, which are from separate first-order PBE0 runs in our DFT code.", "thermal_terms": "Ideal gases at 1 bar, of rigid rotors with unscaled harmonic vibrations, each in one conformer. The entropy of modes under about 100 cm⁻¹ is damped by Grimme's formula. All the methods share these terms.", "rates": "Transition-state theory from the free reactants over each saddle, with Eckart's tunnelling. That is in series with their meeting, as hard spheres 5 Å across, and with the products' parting, by detailed balance with such a meeting (or for a single product, with its falling apart at kT/h). They're forward rates, in the limit of high pressure, with any complex in a steady state. An error of 10 kJ/mol changes one eightfold at 300 °C. The shared entropies' error can be tenfold too, and isn't in the spread."}, "known_errors": ["Against measurements on small molecules, ωB97M-V missed three of our five marks. Its reaction enthalpies are off by 7 kJ/mol on average (8%) in 27 cases with no transition metal, which passed, and by 20 (24%) in 14 with one, which missed. Its 16 rates of abstraction are off threefold on average, which passed. Its 12 other rates are off twentyfold, and their changes between like cases by 106%, which missed. The worst are its only two of transition metals: Ti(NMe2)4 with NH3 is ten million times too slow, for no known reason, and Fe(CO)4 with H2, which changes spin, 20,000 times too fast. Its 20 activation energies are off by 7 kJ/mol (42%), which missed. In that order CCSD(T), which lacks that Ti case, is off by 6%, 16%, elevenfold, eightfold and 21%. Four more cases have no calculated rate. Nearly all the rates are of silanes and germanes, and none is of Mo, W, Ru, Rh or Ir, nor of an exchange between centres, a silylation, an addition to an oxo or a transfer of O.", "In 47 random cases with a rate, most of them small, a separate search from other random starts gave one over ten times higher in 1 (2%), by 300,000 times, and over ten times lower in 2.", "DFT refines only the potential's lowest saddle for a stage, unless that fails. "], "molecules": {"NbCp(CO)3": {"spin": "singlet", "other_spins_over_it_kJ_mol": {"triplet": {"ωB97M-V": 7.8, "PW6B95-D3(BJ)": 19.2, "PBE0-D3(BJ)": 12.1, "r²SCAN-D4": 11.9}}, "charges_e": ["Nb +0.40"], "dipole_D": 3.95, "symmetry_number": 1}, "CH3OH": {"spin": "singlet", "reacting_bonds": ["O–H 0.96 Å, order 0.98"], "charges_e": ["O -0.26"], "dipole_D": 1.78, "symmetry_number": 1}, "NbH(CH3O)Cp(CO)3": {"search": "This form is from a further search, which made its ligands change places. It's 4 kJ/mol under the first search's in ωB97M-V, from which the path was sought.", "spin": "singlet", "reacting_bonds": ["Nb–O 2.01 Å, order 0.77", "Nb–H 1.79 Å, order 0.91"], "charges_e": ["Nb +0.41"], "dipole_D": 3.17, "symmetry_number": 1}}, "the_parted_bond_in_the_product": "O–H 2.46 Å, order 0.00", "reaction_enthalpy_at_298_K_kJ_mol": {"ωB97M-V": -96.3, "PW6B95-D3(BJ)": -73.8, "PBE0-D3(BJ)": -60.7, "r²SCAN-D4": -70.9, "range": "35.6 kJ/mol, 47% of their mean size", "signs": "agree"}, "of_which_zero_point_kJ_mol": -5.9, "reaction_entropy_at_298_K_J_mol_K": -161.7, "ωB97M-V_reaction_free_energy_at_1_bar_kJ_mol": {"100 °C": -35.4, "200 °C": -18.6, "300 °C": -1.9, "400 °C": 14.6}, "paths": [{"whole_spin": "singlet", "tries": 264, "path": "The lowest found. A lower one may exist.", "stages": [{"saddle_between": "the reactants' complex and the product, by descents on the potential, whose saddle is like this one", "imaginary_mode_cm-1": "1309i", "enthalpy_over_the_free_reactants_at_298_K_kJ_mol": {"ωB97M-V": 40.3, "PW6B95-D3(BJ)": 38.2, "PBE0-D3(BJ)": 31.9, "r²SCAN-D4": 13.8, "range": "26.5 kJ/mol, 85% of their mean size", "signs": "agree"}, "of_which_zero_point_kJ_mol": -9.0, "entropy_at_298_K_J_mol_K": -169.8, "parting": ["O–H 1.47 Å, order 0.21"], "forming": ["Nb–O 2.19 Å, order 0.56", "Nb–H 1.80 Å, order 0.45"], "other_bonds_between_the_two": ["C–H 1.60 Å, order 0.26"], "charge_on_the_first_reactants_atoms_e": 0.18, "structure_Å": "Nb 0.00 0.00 0.00; C 2.07 -0.59 -1.12; H 3.00 -0.75 -0.58; C 1.63 0.62 -1.70; H 2.14 1.59 -1.61; C 0.38 0.41 -2.33; H -0.20 1.16 -2.87; C 0.03 -0.96 -2.15; H -0.84 -1.46 -2.57; C 1.08 -1.58 -1.40; H 1.13 -2.63 -1.13; C -1.88 0.63 0.57; O -2.96 0.95 0.84; C -1.17 -1.67 0.47; O -1.84 -2.56 0.73; C 0.85 -0.46 1.90; O 1.34 -0.76 2.89; C 0.20 2.65 1.82; H 0.46 3.73 1.79; H -0.84 2.57 2.19; H 0.86 2.16 2.56; O 0.36 2.10 0.54; H -0.83 1.59 -0.16"}], "lowest_complexes_found": [{"what": "the reactants' complex", "enthalpy_over_the_free_reactants_at_298_K_kJ_mol": {"ωB97M-V": -93.0, "PW6B95-D3(BJ)": -92.6, "PBE0-D3(BJ)": -93.7, "r²SCAN-D4": -101.1, "range": "8.5 kJ/mol, 9% of their mean size", "signs": "agree"}, "entropy_at_298_K_J_mol_K": -160.2, "parting": ["O–H 0.96 Å, order 0.94"], "forming": ["Nb–O 2.33 Å, order 0.27", "Nb–H 2.85 Å, order 0.03"], "charge_on_the_first_reactants_atoms_e": -0.21}]}], "rates": {"°C": [100, 200, 300, 400], "log10_rate_constant_cm3_per_molecule_and_s": {"ωB97M-V": [-20.4, -19.3, -18.4, -17.8], "PW6B95-D3(BJ)": [-20.1, -19.0, -18.3, -17.7], "PBE0-D3(BJ)": [-19.3, -18.4, -17.7, -17.2], "r²SCAN-D4": [-16.8, -16.4, -16.1, -15.8], "range": [3.6, 2.9, 2.3, 2.0]}, "ωB97M-V_log10_chance_per_collision": [-11.0, -9.9, -9.2, -8.6], "ωB97M-V_limited_at_300_°C_by": "a saddle", "ωB97M-V_tunnelling_factor_at_the_highest_saddle": [3.4, 2.1, 1.6, 1.4]}, "doubts": ["A single product has to lose its energy in collisions, so at a reactor's low pressure the rate can be far lower, or the product may fall apart in another way."], "run_times": ["search over shapes, conformers and spins, with the learned potential OrbMol-v2, 3 runs (6 to 23 atoms): 12 to 289 s each on 4 vCPUs (AMD EPYC, Intel Xeon).", "ωB97X-D3(BJ) relaxations and vibrations, and single points in four functionals, in PySCF, 3 runs (17 to 23 atoms): 3,082 to 7,930 s each on 16 vCPUs (AMD EPYC).", "ωB97X-D3(BJ) relaxations and vibrations, and single points in four functionals, in PySCF (6 atoms): 31 s on 4 vCPUs (AMD EPYC).", "search for a reaction's path, with the learned potential OrbMol-v2, 3 runs (23 atoms): 859 to 1,251 s each on 16 vCPUs (AMD EPYC).", "ωB97X-D3(BJ) saddle search and vibrations, and single points in four functionals, in PySCF (23 atoms): 3,118 s on 16 vCPUs (AMD EPYC).", "ωB97X-D3(BJ) relaxation of a complex, its vibrations, and single points in four functionals, in PySCF (23 atoms): 4,554 s on 16 vCPUs (Intel Xeon).", "search for forms with the ligands in other places, with the learned potential OrbMol-v2 (23 atoms): 111 s on 4 vCPUs (AMD EPYC)."]}